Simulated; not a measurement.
{"material": "P2₁/c La₂Si₂O₇(011) on Pna2₁ ZnSiN₂(010)", "family": "junctions of semiconductors and insulators", "design": {"substrate": "ZnSiN2", "film": "La2Si2O7", "fit": 1}, "method": "One abrupt interface between two stoichiometric slabs in vacuum, at 0 K, with the film strained to the substrate. Indices are on the axes of each space group's standard setting. Each crystal was relaxed beforehand in r²SCAN+rVV10 in VASP. The learned potential PET-MAD ranked its faces and endings, and with D3 chose the arrangement, and but for magnetic metals and some other magnets set the film's thinning and inner displacements and each slab's far face, which DFT holds as they are. r²SCAN+rVV10 in our DFT code (PAW, 480 eV, dipole correction) relaxed up to 6 Å on each side of the interface, and the same atoms of each slab alone, for up to three pairs of endings. The values are those of the pair with the highest work of separation less the cost of its two cuts, which is the potential's less what the bare slabs gain in DFT. Band edges are those of the unstrained bulk crystals in HSE06, plus any spin–orbit shift from r²SCAN in VASP, lined up by the atoms' potentials in each slab's middle, and followed to the interface along any field there.", "check_against_measurements": {"summary": "The valence offsets were compared with published measurements on 103 pairs, whatever face was measured, and the conduction offsets on 40, many of them derived from measured gaps. They were 0.91 and 0.93 eV off (root mean square). Half of the valence offsets were within 0.38 eV, but 19 missed by over 1 eV, and the worst by 3.9 eV. Sorted afterwards, those with a face that is said to be made neutral by a partly filled plane, or with a warning of a field, did no better than predicting no change, and those with a gap of over 6 eV were about 1.2 eV off. The work and the dipole are unchecked. About a fifth of the library was added after this comparison: most of its magnets, ordered alloys and semimetals, every crystal of over 24 atoms, and those with Pr, Nd or a noble gas.", "properties": {"valence offset": {"bar": "missed, with a mean error in a change of 0.92 eV, against a bar of 0.35 and 1.76 for predicting no change", "least_change_taken_as_resolved": "0.95 eV"}, "conduction offset": {"bar": "missed, with a mean error in a change of 0.70 eV, against a bar of 0.35 and 1.42 for predicting no change", "least_change_taken_as_resolved": "0.95 eV"}}}, "warnings": ["Only those faces of La₂Si₂O₇ that have small cells were tried, so it may have one of lower energy.", "Nothing tests how far the two crystals would react in time, or whether this interface could be grown. Other faces, endings or oxygen contents can give very different values."], "caution": "Some of these results are doubtful; see the notes after them.", "substrate": {"formula": "ZnSiN2", "space_group": "Pna2_1", "lattice_lengths_A": [5.229, 6.244, 5.019], "face": "(010)", "cells_in_the_ending": 1, "outer_planes_before_relaxing": "ZnSiN, N at 0.3 Å, ZnSiN at 1.7 Å, N at 1.9 Å", "on_the_relaxed_bare_face": "each element's outermost atom lies at a depth of 0.0 Å for N, 0.3 Å for Zn and 0.5 Å for Si", "hse06_gap_eV": 4.88, "r2scan_rvv10_gap_without_spin_orbit_coupling_eV": 3.86, "spin_orbit_coupling_included": true, "bare_ionisation_energy_eV": 7.28, "bare_electron_affinity_eV": 2.4}, "film": {"formula": "La2Si2O7", "space_group": "P2_1/c", "lattice_lengths_A": [5.424, 8.746, 14.177], "face": "(011)", "cells_in_the_ending": 1, "outer_planes_before_relaxing": "La, La at 0.4 Å, O₂ at 0.9 Å, O₃ at 1.4 Å (the cut goes through a plane of La₂O, and leaves it partly filled, with La)", "on_the_relaxed_bare_face": "each element's outermost atom lies at a depth of 0.0 Å for La, 0.3 Å for O and 1.2 Å for Si", "note": "The lattice lengths are the unstrained crystal's, and the bare levels the strained film's.", "hse06_gap_eV": 6.95, "r2scan_rvv10_gap_without_spin_orbit_coupling_eV": 5.57, "spin_orbit_coupling_included": true, "bare_ionisation_energy_eV": 4.87, "bare_electron_affinity_eV": -2.08}, "fit": "1 cell of La₂Si₂O₇(011) on 3 of ZnSiN₂(010), with [100] along [100], in 78.7 Å² and 276 atoms; the film is strained by −3.5% and −4.7% in the plane and +3.5% along its normal", "values": {"valence_offset_eV": -0.59, "conduction_offset_eV": 1.48, "work_of_separation_J_per_m2": 1.22, "shortest_distance_across_A": 1.9, "interface_dipole_eV": -3.0, "alignment": "straddling (type I), with the lower conduction edge in ZnSiN₂ and the higher valence edge in ZnSiN₂"}, "standard_errors": {"work_of_separation_J_per_m2": 0.03, "valence_offset_eV": 0.12, "conduction_offset_eV": 0.12, "interface_dipole_eV": 0.1, "shortest_distance_across_A": 0.06}, "definitions": {"valence_offset_eV": "The film's valence edge less the substrate's.", "conduction_offset_eV": "The film's conduction edge less the substrate's.", "work_of_separation_J_per_m2": "The energy to part the interface into two relaxed slabs, with the film still strained.", "shortest_distance_across_A": "The shortest distance between an atom of the substrate and one of the film.", "interface_dipole_eV": "How far joining raises the film's levels against the substrate's, from where a common vacuum level puts them.", "standard_errors": "Rough allowances for tied endings, a field in a slab, charge in r²SCAN's bands or a semimetal's gap on the k-mesh. They aren't statistical, and leave out the method's own error."}, "search": ["the learned potential PET-MAD, with D3's dispersion, relaxed 64 placings of 2 pairs of endings, and has a work of separation of 1.23 J/m² for this one", "ZnSiN₂ ends, before relaxing and in one cell of its face, in ZnSiN, N at 0.3 Å, ZnSiN at 1.7 Å, N at 1.9 Å", "La₂Si₂O₇ ends, before relaxing and in one cell of its face, in La, La at 0.4 Å, O₂ at 0.9 Å, O₃ at 1.4 Å (the cut goes through a plane of La₂O, and leaves it partly filled, with La)"], "other_endings": ["in the same DFT with ZnSiN₂ ending in another arrangement of the same planes, which ranks 0.04 J/m² behind: valence offset −0.82 eV, conduction offset +1.25 eV, dipole −3.20 eV and work of separation 1.28 J/m², with a bare ionisation energy of 7.25 eV for ZnSiN₂ and O–Si nearest across (its joined cell's furthest atom, of Zn, moved 1.94 Å; less sure, for states deep in a bare slab's gap and a rearranged joined cell)", "another pair of endings ties with the first, in this ranking or in the potential's alone, so its values could have come first"], "bonding": "shortest distance across 1.90 Å (O–Zn, the film's atom first); contacts within 1.17 times their covalent radii and 0.7 Å of both atoms' shortest: O–Zn 5.1 per nm² at 1.90–2.10 Å, La–N 5.1 per nm² at 2.47–2.90 Å, La–Si 2.5 per nm² at 3.13–3.19 Å", "structure": {"cell_A": [[0.0, 5.229, 0.0], [-15.056, 0.0, 0.0], [0.0, 0.0, 56.0]], "symbols": "N Si Zn N N Zn Si N N Si Zn N N Zn Si N N Si Zn N N Zn Si N N Si Zn N N Zn Si N N Si Zn N N Zn Si N N Si Zn N N Zn Si N N Si Zn N N Zn Si N N Si Zn N N Zn Si N N Si Zn N N Zn Si N N Si Zn N N Zn Si N N Si Zn N N Zn Si N N Si Zn N N Zn Si N N Si Zn N N Zn Si N N Si Zn N N Zn Si N N Si Zn N N Zn Si N N Si Zn N N Zn Si N N Si Zn N N Zn Si N N Si Zn N N Zn Si N La La O O O O O La O Si O O Si O Si Si O O O La O O O O La O O O Si Si O Si O O Si O La O O O O O La La La La O O O O O La O Si O O Si O Si Si O O O La O O O O La O O O Si Si O Si O O Si O La O O O O O La La La La O O O O O La O Si O O Si O Si Si O O O La O O O O La O O O Si Si O Si O O Si O La O O O O O La La", "substrate_atoms": 144, "positions_from_the_learned_potential_A": [[-7.02, 2.12, 7.45], [-7.61, 0.68, 7.96], [-10.16, 2.08, 7.74], [-9.24, 0.33, 7.85], [-6.74, 4.92, 9.04], [-7.54, 3.09, 9.13], [-5.0, 4.84, 9.2], [-9.56, 3.18, 9.38], [-9.57, 0.56, 10.62], [-5.03, 2.24, 10.78], [-7.53, 0.45, 10.82], [-6.77, 2.33, 10.92], [-9.27, 2.91, 12.18], [-10.04, 4.79, 12.34], [-7.53, 2.99, 12.33], [-7.05, 4.67, 12.5], [-7.05, 2.05, 13.73], [-7.53, 0.38, 13.89], [-10.04, 2.18, 13.9], [-9.27, 0.29, 14.06], [-6.76, 4.94, 15.29], [-7.53, 3.05, 15.45], [-5.02, 4.85, 15.46], [-9.56, 3.18, 15.62], [-9.56, 0.56, 16.85], [-5.02, 2.23, 17.02], [-7.53, 0.44, 17.02], [-6.76, 2.32, 17.18], [-9.27, 2.91, 18.41], [-10.04, 4.79, 18.57], [-7.53, 2.99, 18.58], [-7.05, 4.67, 18.74], [-7.05, 2.04, 19.98], [-7.53, 0.37, 20.16], [-10.02, 2.16, 20.14], [-9.27, 0.28, 20.32], [-6.77, 4.94, 21.59], [-7.51, 3.04, 21.67], [-5.02, 4.9, 21.73], [-9.56, 3.15, 21.88], [-9.54, 0.52, 23.15], [-5.02, 2.24, 23.28], [-7.39, 0.38, 23.49], [-6.76, 2.27, 23.46], [-9.28, 2.87, 24.67], [-10.12, 4.71, 24.86], [-7.66, 3.23, 24.53], [-7.08, 4.58, 25.26], [-2.0, 2.12, 7.45], [-2.59, 0.68, 7.96], [-5.14, 2.08, 7.74], [-4.22, 0.33, 7.85], [-1.72, 4.92, 9.04], [-2.52, 3.09, 9.13], [-15.04, 4.84, 9.2], [-4.54, 3.18, 9.38], [-4.55, 0.56, 10.62], [-0.01, 2.24, 10.78], [-2.51, 0.45, 10.82], [-1.75, 2.33, 10.92], [-4.25, 2.91, 12.18], [-5.02, 4.79, 12.34], [-2.51, 2.99, 12.33], [-2.03, 4.67, 12.5], [-2.03, 2.05, 13.73], [-2.51, 0.38, 13.89], [-5.02, 2.18, 13.9], [-4.25, 0.29, 14.06], [-1.74, 4.94, 15.29], [-2.51, 3.05, 15.45], [-0.0, 4.85, 15.46], [-4.54, 3.18, 15.62], [-4.54, 0.56, 16.85], [-0.0, 2.23, 17.02], [-2.51, 0.44, 17.02], [-1.74, 2.32, 17.18], [-4.25, 2.91, 18.41], [-5.02, 4.79, 18.57], [-2.51, 2.99, 18.58], [-2.03, 4.67, 18.74], [-2.03, 2.05, 19.97], [-2.54, 0.38, 20.12], [-5.02, 2.19, 20.15], [-4.27, 0.3, 20.28], [-1.76, 4.96, 21.53], [-2.55, 3.09, 21.6], [-0.03, 4.89, 21.71], [-4.56, 3.21, 21.88], [-4.51, 0.63, 23.05], [-0.02, 2.24, 23.26], [-2.54, 0.55, 23.22], [-1.75, 2.39, 23.44], [-4.24, 2.91, 24.68], [-5.54, 3.77, 26.17], [-2.7, 3.45, 24.37], [-2.05, 4.83, 24.98], [-12.03, 2.12, 7.45], [-12.63, 0.68, 7.96], [-0.12, 2.08, 7.74], [-14.26, 0.33, 7.85], [-11.76, 4.92, 9.04], [-12.56, 3.09, 9.13], [-10.02, 4.84, 9.2], [-14.58, 3.18, 9.38], [-14.58, 0.56, 10.62], [-10.05, 2.24, 10.78], [-12.55, 0.45, 10.82], [-11.78, 2.33, 10.92], [-14.29, 2.91, 12.18], [-0.0, 4.79, 12.34], [-12.55, 2.99, 12.33], [-12.07, 4.67, 12.5], [-12.07, 2.05, 13.73], [-12.55, 0.38, 13.89], [-15.06, 2.18, 13.9], [-14.29, 0.29, 14.06], [-11.78, 4.94, 15.29], [-12.55, 3.05, 15.45], [-10.04, 4.85, 15.46], [-14.58, 3.18, 15.62], [-14.58, 0.56, 16.85], [-10.04, 2.23, 17.02], [-12.55, 0.44, 17.02], [-11.78, 2.32, 17.18], [-14.29, 2.91, 18.41], [-15.06, 4.79, 18.57], [-12.55, 2.99, 18.58], [-12.07, 4.67, 18.74], [-12.06, 2.05, 19.96], [-12.55, 0.38, 20.12], [-0.0, 2.18, 20.14], [-14.29, 0.3, 20.29], [-11.76, 4.94, 21.52], [-12.56, 3.08, 21.58], [-10.02, 4.83, 21.73], [-14.59, 3.21, 21.88], [-14.63, 0.61, 23.07], [-10.01, 2.18, 23.27], [-12.65, 0.54, 23.11], [-11.77, 2.32, 23.4], [-14.25, 2.87, 24.67], [-0.23, 4.4, 25.4], [-12.7, 3.4, 24.28], [-12.13, 4.83, 24.78], [-5.18, 4.43, 48.55], [-14.74, 4.53, 48.38], [-6.84, 2.94, 48.28], [-7.1, 0.32, 48.05], [-14.27, 1.63, 48.11], [-12.92, 4.23, 47.42], [-4.12, 1.04, 47.82], [-9.06, 4.28, 47.15], [-0.97, 3.17, 46.98], [-7.09, 1.73, 47.24], [-4.17, 3.47, 46.79], [-1.08, 0.48, 46.91], [-0.15, 1.8, 46.79], [-10.87, 0.35, 46.39], [-4.37, 1.88, 46.45], [-11.9, 4.35, 46.19], [-8.51, 1.96, 46.55], [-10.9, 3.09, 46.1], [-5.95, 1.67, 46.07], [-2.34, 4.41, 45.45], [-14.58, 1.79, 45.25], [-3.47, 1.47, 45.19], [-8.65, 4.63, 44.98], [-12.78, 4.46, 44.82], [-9.85, 1.71, 44.52], [-6.31, 4.23, 43.93], [-1.39, 3.02, 43.76], [-3.72, 4.17, 43.48], [-0.33, 1.81, 43.83], [-7.9, 4.39, 43.58], [-1.22, 0.47, 43.58], [-12.17, 4.39, 43.33], [-11.15, 0.38, 43.0], [-8.43, 3.07, 42.82], [-5.16, 4.25, 42.82], [-11.34, 3.05, 42.93], [-3.31, 1.69, 42.79], [-8.23, 0.39, 42.6], [-14.6, 2.04, 42.43], [-13.33, 4.62, 42.26], [-5.18, 0.34, 41.88], [-5.22, 3.04, 41.73], [-0.49, 4.3, 41.59], [-12.68, 1.67, 41.34], [-9.91, 4.34, 41.16], [-7.05, 1.7, 40.91], [-2.32, 2.96, 40.77], [-2.36, 0.43, 40.61], [-9.26, 1.38, 40.23], [-8.0, 3.96, 40.06], [-14.36, 0.38, 39.9], [-4.23, 4.31, 39.71], [-11.25, 2.95, 39.57], [-2.38, 1.75, 39.67], [-14.16, 2.94, 39.67], [-11.45, 0.4, 39.5], [-10.43, 1.62, 39.16], [-6.28, 0.33, 38.98], [-14.68, 1.61, 38.91], [-7.17, 4.23, 38.72], [-3.77, 1.94, 38.91], [-6.16, 2.99, 38.65], [-1.21, 1.77, 38.57], [-12.83, 4.29, 38.05], [-9.92, 1.6, 37.61], [-13.88, 1.34, 37.55], [-4.09, 4.64, 37.42], [-8.05, 4.38, 37.35], [-5.13, 1.68, 36.91], [-1.71, 4.22, 36.4], [-11.81, 2.99, 36.31], [-14.2, 4.04, 36.05], [-10.8, 1.74, 36.25], [-3.28, 4.36, 36.06], [-11.69, 0.42, 35.99], [-7.55, 4.36, 35.81], [-6.52, 0.35, 35.46], [-3.8, 3.04, 35.29], [-0.54, 4.22, 35.29], [-6.72, 3.03, 35.4], [-13.74, 1.67, 35.25], [-3.6, 0.37, 35.06], [-9.98, 2.02, 34.9], [-8.71, 4.6, 34.73], [-0.55, 0.31, 34.35], [-0.6, 3.01, 34.2], [-10.92, 4.28, 34.06], [-8.06, 1.64, 33.8], [-5.29, 4.31, 33.63], [-2.42, 1.67, 33.37], [-12.75, 2.93, 33.24], [-12.8, 0.41, 33.08], [-4.64, 1.35, 32.7], [-3.37, 3.93, 32.53], [-9.74, 0.35, 32.37], [-14.66, 4.28, 32.18], [-6.63, 2.92, 32.04], [-12.82, 1.72, 32.15], [-9.52, 2.9, 32.13], [-6.81, 0.38, 31.99], [-5.79, 1.6, 31.6], [-1.71, 0.29, 31.38], [-10.06, 1.59, 31.36], [-2.58, 4.17, 31.18], [-14.26, 1.8, 31.47], [-1.5, 2.97, 31.21], [-11.66, 1.76, 31.05], [-8.14, 4.31, 30.48], [-5.24, 1.56, 30.08], [-9.33, 1.26, 29.97], [-14.55, 4.54, 29.76], [-3.57, 4.08, 29.91], [-0.67, 1.56, 29.48], [-12.34, 4.73, 28.35], [-7.15, 2.96, 28.85], [-9.81, 3.82, 28.87], [-6.13, 1.7, 28.7], [-13.9, 4.12, 28.35], [-7.11, 0.43, 28.53], [-3.03, 4.12, 28.37], [-2.04, 0.15, 28.25], [-13.95, 2.54, 28.1], [-10.91, 4.15, 27.79], [-2.24, 2.77, 27.98], [-8.91, 1.77, 27.74], [-14.52, 4.97, 27.09], [-5.32, 2.0, 27.32], [-4.22, 4.51, 27.35], [-10.39, 0.1, 26.78], [-11.16, 2.78, 26.98], [-3.29, 1.23, 26.52], [-12.74, 1.23, 26.5]], "relaxed_positions_A": [[-7.02, 2.12, 7.45], [-7.61, 0.68, 7.96], [-10.16, 2.08, 7.74], [-9.24, 0.33, 7.85], [-6.74, 4.92, 9.04], [-7.54, 3.09, 9.13], [-5.0, 4.84, 9.2], [-9.56, 3.18, 9.38], [-9.57, 0.56, 10.62], [-5.03, 2.24, 10.78], [-7.53, 0.45, 10.82], [-6.77, 2.33, 10.92], [-9.27, 2.91, 12.18], [-10.04, 4.79, 12.34], [-7.53, 2.99, 12.33], [-7.05, 4.67, 12.5], [-7.05, 2.05, 13.73], [-7.53, 0.38, 13.89], [-10.04, 2.18, 13.9], [-9.27, 0.29, 14.06], [-6.76, 4.94, 15.29], [-7.53, 3.05, 15.45], [-5.02, 4.85, 15.46], [-9.56, 3.18, 15.62], [-9.56, 0.56, 16.85], [-5.02, 2.23, 17.02], [-7.53, 0.44, 17.02], [-6.76, 2.32, 17.18], [-9.27, 2.91, 18.41], [-10.04, 4.79, 18.57], [-7.53, 2.99, 18.58], [-7.05, 4.67, 18.74], [-7.05, 2.05, 19.97], [-7.52, 0.37, 20.16], [-10.02, 2.17, 20.14], [-9.26, 0.28, 20.32], [-6.77, 4.94, 21.58], [-7.51, 3.04, 21.67], [-5.02, 4.9, 21.74], [-9.56, 3.15, 21.88], [-9.53, 0.53, 23.15], [-5.01, 2.24, 23.3], [-7.4, 0.39, 23.48], [-6.76, 2.28, 23.46], [-9.28, 2.9, 24.67], [-10.14, 4.73, 24.88], [-7.65, 3.24, 24.55], [-7.06, 4.59, 25.27], [-2.0, 2.12, 7.45], [-2.59, 0.68, 7.96], [-5.14, 2.08, 7.74], [-4.22, 0.33, 7.85], [-1.72, 4.92, 9.04], [-2.52, 3.09, 9.13], [-15.04, 4.84, 9.2], [-4.54, 3.18, 9.38], [-4.55, 0.56, 10.62], [-0.01, 2.24, 10.78], [-2.51, 0.45, 10.82], [-1.75, 2.33, 10.92], [-4.25, 2.91, 12.18], [-5.02, 4.79, 12.34], [-2.51, 2.99, 12.33], [-2.03, 4.67, 12.5], [-2.03, 2.05, 13.73], [-2.51, 0.38, 13.89], [-5.02, 2.18, 13.9], [-4.25, 0.29, 14.06], [-1.74, 4.94, 15.29], [-2.51, 3.05, 15.45], [-0.0, 4.85, 15.46], [-4.54, 3.18, 15.62], [-4.54, 0.56, 16.85], [-0.0, 2.23, 17.02], [-2.51, 0.44, 17.02], [-1.74, 2.32, 17.18], [-4.25, 2.91, 18.41], [-5.02, 4.79, 18.57], [-2.51, 2.99, 18.58], [-2.03, 4.67, 18.74], [-2.03, 2.05, 19.97], [-2.53, 0.38, 20.13], [-5.01, 2.19, 20.16], [-4.26, 0.3, 20.28], [-1.76, 4.95, 21.53], [-2.55, 3.08, 21.61], [-0.02, 4.89, 21.71], [-4.55, 3.21, 21.89], [-4.51, 0.63, 23.05], [-0.02, 2.25, 23.28], [-2.52, 0.57, 23.23], [-1.75, 2.41, 23.45], [-4.24, 2.91, 24.7], [-5.56, 3.77, 26.25], [-2.71, 3.46, 24.39], [-2.05, 4.84, 25.01], [-12.03, 2.12, 7.45], [-12.63, 0.68, 7.96], [-0.12, 2.08, 7.74], [-14.26, 0.33, 7.85], [-11.76, 4.92, 9.04], [-12.56, 3.09, 9.13], [-10.02, 4.84, 9.2], [-14.58, 3.18, 9.38], [-14.58, 0.56, 10.62], [-10.05, 2.24, 10.78], [-12.55, 0.45, 10.82], [-11.78, 2.33, 10.92], [-14.29, 2.91, 12.18], [-0.0, 4.79, 12.34], [-12.55, 2.99, 12.33], [-12.07, 4.67, 12.5], [-12.07, 2.05, 13.73], [-12.55, 0.38, 13.89], [-15.06, 2.18, 13.9], [-14.29, 0.29, 14.06], [-11.78, 4.94, 15.29], [-12.55, 3.05, 15.45], [-10.04, 4.85, 15.46], [-14.58, 3.18, 15.62], [-14.58, 0.56, 16.85], [-10.04, 2.23, 17.02], [-12.55, 0.44, 17.02], [-11.78, 2.32, 17.18], [-14.29, 2.91, 18.41], [-15.06, 4.79, 18.57], [-12.55, 2.99, 18.58], [-12.07, 4.67, 18.74], [-12.06, 2.05, 19.96], [-12.55, 0.38, 20.12], [0.01, 2.19, 20.15], [-14.29, 0.3, 20.29], [-11.76, 4.95, 21.52], [-12.56, 3.08, 21.59], [-10.02, 4.84, 21.73], [-14.58, 3.22, 21.89], [-14.63, 0.62, 23.06], [-10.01, 2.2, 23.28], [-12.65, 0.57, 23.12], [-11.77, 2.33, 23.41], [-14.25, 2.86, 24.7], [-0.25, 4.36, 25.47], [-12.7, 3.4, 24.32], [-12.14, 4.85, 24.77], [-5.2, 4.42, 48.61], [-14.76, 4.51, 48.45], [-6.86, 2.92, 48.35], [-7.12, 0.3, 48.11], [-14.29, 1.61, 48.17], [-12.94, 4.21, 47.49], [-4.14, 1.02, 47.89], [-9.08, 4.26, 47.21], [-0.99, 3.16, 47.05], [-7.11, 1.71, 47.3], [-4.19, 3.45, 46.86], [-1.1, 0.46, 46.97], [-0.17, 1.78, 46.86], [-10.89, 0.34, 46.46], [-4.39, 1.86, 46.52], [-11.92, 4.34, 46.26], [-8.53, 1.94, 46.62], [-10.92, 3.07, 46.17], [-5.97, 1.65, 46.14], [-2.36, 4.39, 45.51], [-14.6, 1.77, 45.31], [-3.49, 1.45, 45.26], [-8.67, 4.61, 45.04], [-12.79, 4.45, 44.88], [-9.87, 1.7, 44.58], [-6.33, 4.21, 44.0], [-1.41, 3.01, 43.83], [-3.74, 4.15, 43.55], [-0.35, 1.79, 43.89], [-7.91, 4.37, 43.64], [-1.24, 0.45, 43.64], [-12.19, 4.37, 43.4], [-11.17, 0.36, 43.06], [-8.45, 3.05, 42.89], [-5.18, 4.23, 42.89], [-11.36, 3.04, 43.0], [-3.33, 1.68, 42.85], [-8.25, 0.38, 42.66], [-14.62, 2.03, 42.5], [-13.35, 4.61, 42.33], [-5.2, 0.32, 41.94], [-5.24, 3.02, 41.8], [-0.51, 4.29, 41.66], [-12.7, 1.65, 41.4], [-9.93, 4.32, 41.23], [-7.07, 1.68, 40.97], [-2.34, 2.94, 40.84], [-2.38, 0.42, 40.68], [-9.28, 1.36, 40.3], [-8.01, 3.94, 40.13], [-14.38, 0.36, 39.97], [-4.25, 4.29, 39.78], [-11.27, 2.93, 39.63], [-2.4, 1.74, 39.74], [-14.18, 2.92, 39.74], [-11.47, 0.38, 39.57], [-10.44, 1.6, 39.22], [-6.3, 0.31, 39.04], [-14.7, 1.6, 38.97], [-7.19, 4.22, 38.78], [-3.78, 1.92, 38.97], [-6.17, 2.97, 38.71], [-1.22, 1.75, 38.63], [-12.85, 4.28, 38.12], [-9.94, 1.58, 37.68], [-13.9, 1.32, 37.61], [-4.11, 4.62, 37.48], [-8.07, 4.36, 37.42], [-5.15, 1.67, 36.98], [-1.73, 4.2, 36.46], [-11.83, 2.97, 36.38], [-14.22, 4.02, 36.12], [-10.82, 1.73, 36.31], [-3.3, 4.35, 36.12], [-11.71, 0.4, 36.05], [-7.56, 4.34, 35.87], [-6.54, 0.33, 35.53], [-3.82, 3.02, 35.35], [-0.56, 4.21, 35.35], [-6.74, 3.01, 35.46], [-13.76, 1.65, 35.32], [-3.62, 0.35, 35.13], [-9.99, 2.0, 34.96], [-8.73, 4.58, 34.8], [-0.57, 0.29, 34.41], [-0.62, 3.0, 34.26], [-10.94, 4.26, 34.12], [-8.08, 1.63, 33.87], [-5.31, 4.3, 33.69], [-2.44, 1.66, 33.44], [-12.77, 2.92, 33.3], [-12.81, 0.39, 33.14], [-4.66, 1.33, 32.76], [-3.39, 3.91, 32.6], [-9.76, 0.34, 32.43], [-14.68, 4.26, 32.25], [-6.65, 2.91, 32.1], [-12.84, 1.7, 32.22], [-9.54, 2.89, 32.18], [-6.83, 0.36, 32.04], [-5.81, 1.58, 31.67], [-1.73, 0.27, 31.43], [-10.09, 1.56, 31.43], [-2.6, 4.15, 31.24], [-14.28, 1.79, 31.52], [-1.52, 2.95, 31.26], [-11.68, 1.74, 31.1], [-8.18, 4.27, 30.58], [-5.26, 1.55, 30.13], [-9.35, 1.24, 30.04], [-14.57, 4.52, 29.8], [-3.57, 4.06, 29.95], [-0.68, 1.55, 29.56], [-12.35, 4.7, 28.39], [-7.18, 2.93, 28.91], [-9.82, 3.8, 28.88], [-6.15, 1.69, 28.76], [-13.92, 4.11, 28.4], [-7.12, 0.41, 28.58], [-3.03, 4.11, 28.42], [-2.06, 0.16, 28.29], [-13.97, 2.53, 28.13], [-10.92, 4.12, 27.8], [-2.23, 2.78, 28.0], [-8.93, 1.72, 27.84], [-14.54, 4.96, 27.14], [-5.34, 2.0, 27.37], [-4.23, 4.5, 27.4], [-10.43, 0.1, 26.8], [-11.18, 2.79, 26.95], [-3.31, 1.24, 26.59], [-12.76, 1.21, 26.56]], "largest_force_eV_per_A": 0.022}, "notes_on_the_results": {"warnings": ["Alone, the slab of La₂Si₂O₇ has states deep in its gap, as a face that isn't fully reconstructed does. Its bare levels, the dipole and the work may therefore be far from a real surface's, and so may the line-up where the crystals hardly bond.", "The joined cell has rearranged, moving an atom of Zn in ZnSiN₂ by 1.8 Å, and another search could end elsewhere."]}, "run_times": ["structure search with the learned potential PET-MAD and D3 (276 atoms): 1,119 s on 16 vCPUs (AMD EPYC).", "r²SCAN+rVV10 potentials and edges of a bulk crystal in our DFT code, 2 runs (16 to 44 atoms): 5 to 11 s each on 16 vCPUs (AMD EPYC).", "HSE06 band edges of a bulk crystal in our DFT code (16 atoms): 12 s on 16 vCPUs (Intel Xeon).", "HSE06 band edges of a bulk crystal in our DFT code (44 atoms): 19 s on 60 vCPUs (AMD EPYC).", "r²SCAN+rVV10 relaxation of a slab in our DFT code, 5 runs (132 to 276 atoms): 108 to 1,220 s each on 16 vCPUs (AMD EPYC).", "r²SCAN+rVV10 single point of a slab in our DFT code, 5 runs (132 to 276 atoms): 71 to 369 s each on 16 vCPUs (AMD EPYC)."]}